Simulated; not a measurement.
{"formula": "FrK2Au3Sb2", "space_group": "R-3m", "property": "orbital make-up of the electronic states", "method": {"name": "r²SCAN+rVV10, with Löwdin's projections of the states", "program": "our DFT code", "known_error": "In our tests on 61 crystals, our DFT code and VASP agreed within 0.05 eV on a centre and 1 point on a share nine times in ten, but another choice of orbitals often changes a share by 10 to 60% of itself, and typically moves a centre by 0.1 eV, or by 0.3 for an early metal's d and 0.7 for a metal's p."}, "notes": ["Our DFT code projects the states on free atoms' orbitals, made orthogonal by Löwdin's method, and our own script averages over energy, so counts and shares are approximate.", "A shell's centre is the mean energy of the middle 80% of its filled states, over all its element's atoms, and its marks are the means around their 10% and 90% points. Its count includes its share of the bonds, so a formally empty shell has one too.", "Energies are from the valence-band top, and states are counted down to −12 eV, or −17 for K 3p, Sb 5s and Sb 5p. A shell may have gaps between its marks, so its centre is a mean and needn't be a level. Weight in a distant band can pull a mark far out, and the centre too.", "The shares of the highest filled and the lowest empty state are means over any states that are degenerate with them. Those within 0.3 eV can differ, since a flatter band nearby can outweigh that state.", "These states are calculated without spin–orbit coupling, which would split Au 5d and Sb 5p.", "The remaining notes are on the crystal's structure and ground state.", "Nearly all the compounds of Fr from which the hull is built are copies of like elements' compounds, so a missing competing phase is likelier than usual.", "Without spin–orbit coupling, a narrow gap in r²SCAN+rVV10 of a compound of Sb, Te, Hg or Tl can be too wide as well as too narrow.", "With spin–orbit coupling a gap in r²SCAN+rVV10 is usually too narrow, so it needn't be nearer the real one than the gap without."], "caution": "Some of these results are doubtful; see the notes after them.", "structure": {"cell": {"a": 6.34, "c": 21.789}, "sites": [["Fr", "3a", 0, 0, 0], ["K", "6c", 0, 0, 0.4205], ["Au", "9d", 0.5, 0, 0.5], ["Sb", "6c", 0, 0, 0.2557]], "relaxed_in": "r²SCAN+rVV10", "starting_structure": "a guess, made by putting other elements into another crystal's structure, with its cell estimated from like compounds, by learned potentials and a fit to DFT's volumes"}, "values": {"filled_shells": {"K 3p": {"electrons_per_atom": 6.0, "centre_eV": -14.64, "lower_mark_eV": -14.8, "upper_mark_eV": -14.6}, "Au 5d": {"electrons_per_atom": 9.8, "centre_eV": -3.61, "lower_mark_eV": -4.7, "upper_mark_eV": -2.4}, "Sb 5s": {"electrons_per_atom": 1.7, "centre_eV": -8.66, "lower_mark_eV": -9.9, "upper_mark_eV": -3.9}, "Sb 5p": {"electrons_per_atom": 4.2, "centre_eV": -1.77, "lower_mark_eV": -4.8, "upper_mark_eV": -0.4}}, "shares_within_0.3_eV_of_the_valence_band_top_percent": {"Sb 5p": 74, "Au 5d": 16, "the rest": 11}, "shares_within_0.3_eV_of_the_conduction_band_bottom_percent": {"Sb 5p": 7, "Au 5d": 2, "Sb 5s": 1, "the rest": 89}, "shares_of_the_highest_filled_state_percent": {"Sb 5p": 82, "Au 5d": 12, "the rest": 6}, "shares_of_the_lowest_empty_state_percent": {"Sb 5p": 10, "Sb 5s": 4, "the rest": 86}}, "ground_state": {"method": "r²SCAN+rVV10", "program": "our DFT code", "energy_above_hull_meV_per_atom": 0, "magnetic_order": "none"}, "notes_on_the_results": {"notes": ["The highest energy at which K 3p holds most of the states is −14.53 eV, and the next band begins 4.40 eV above that.", "The rest of the states lies in shells that aren't named, such as most elements' outer s, or in no orbital, as between the atoms. At the conduction-band bottom it is so large that the named shells are a poor description. Most metals' empty p shells aren't projected on, so their neighbours' counts and shares take in part of that weight."]}, "run_times": {"this_property": ["Our DFT code, r²SCAN+rVV10 single point with density of states (8 atoms, 5×5×5 k-mesh, 11×11×11 k-mesh for the density of states): 18 s on 16 vCPUs (AMD EPYC)."]}}